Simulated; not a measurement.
{"formula": "IrSi3P3", "space_group": "P2_1", "property": "elastic stiffness", "method": {"name": "r²SCAN, from the stresses under strains of about 1% with the atoms relaxed, at 0 K", "program": "dft", "known_error": "In our tests of r²SCAN on semiconductors and insulators without moments, the bulk modulus was typically 6% from the measured one (167 crystals), and the shear modulus 4%, mostly too high (57)."}, "notes": ["The constants are the independent ones, in Voigt's notation, with x along a and y in the plane of a and b.", "The first three moduli are a polycrystal's, as Hill's means of Reuss's and Voigt's bounds, and they give the sound speeds and the Debye temperature. The hydrostatic bulk modulus is a single crystal's, in the limit of zero pressure. The minimum conductivity is Cahill's estimate of what vibrations alone would carry in the same solid fully disordered, at high temperature, and isn't the crystal's.", "An elastically stable crystal can still have unstable vibrations.", "The values leave out spin–orbit coupling.", "The remaining notes are on the crystal's structure and ground state.", "The gap in r²SCAN is typically 20 to 30% too narrow, by our tests."], "caution": "The crystal's structure or ground state is in some doubt; see the notes after the results.", "structure": {"cell": {"a": 6.078, "b": 5.884, "c": 13.041, "beta": 90.04}, "sites": [["Ir", "2a", 0.0154, 0, 0.12], ["Ir", "2a", 0.4861, 0.9276, 0.6205], ["Si", "2a", 0.0295, 0.8787, 0.8272], ["Si", "2a", 0.1245, 0.8687, 0.5724], ["Si", "2a", 0.13, 0.8931, 0.2852], ["Si", "2a", 0.34, 0.4292, 0.8185], ["Si", "2a", 0.4161, 0.3021, 0.5489], ["Si", "2a", 0.438, 0.4614, 0.0707], ["P", "2a", 0.0596, 0.4788, 0.5705], ["P", "2a", 0.0955, 0.6177, 0.0523], ["P", "2a", 0.1445, 0.5071, 0.3191], ["P", "2a", 0.3681, 0.0424, 0.7883], ["P", "2a", 0.3866, 0.0744, 0.0729], ["P", "2a", 0.4718, 0.0408, 0.3254]], "relaxed_in": "r²SCAN", "starting_structure": "a guess, made by putting other elements into another crystal's structure, and relaxing or resizing it with learned potentials"}, "values": {"bulk_modulus_GPa": 144, "shear_modulus_GPa": 99.9, "young_modulus_GPa": 244, "poisson_ratio": 0.22, "elastically_stable": true, "elastic_constants_GPa": {"C11": 304, "C12": 41.6, "C13": 77.1, "C22": 326, "C23": 61.2, "C33": 309, "C44": 87.6, "C55": 104, "C66": 69.1, "C15": -2.3, "C25": -3.0, "C35": -0.3, "C46": -2.9}, "density_g_per_cm3": 5.26, "hydrostatic_bulk_modulus_GPa": 144, "bulk_modulus_bounds_GPa": [144, 144], "shear_modulus_bounds_GPa": [97.0, 103], "universal_anisotropy_index": 0.3, "bulk_over_shear_modulus": 1.44, "young_moduli_along_x_y_z_GPa": [282, 312, 281], "linear_compressibilities_along_x_y_z_per_TPa": [2.42, 2.35, 2.17], "longitudinal_sound_speed_km_per_s": 7.26, "transverse_sound_speed_km_per_s": 4.36, "mean_sound_speed_km_per_s": 4.82, "debye_temperature_K": 562, "minimum_lattice_thermal_conductivity_W_per_m_K": 1.4}, "ground_state": {"method": "r²SCAN", "program": "dft", "energy_above_hull_meV_per_atom": 31, "magnetic_order": "none"}, "notes_on_the_results": {"notes": ["The remaining notes are on the crystal's structure and ground state.", "The crystal lies 31 meV per atom above another structure of this formula, one from our own calculations in space group Cm."]}, "run_times": {"this_property": ["r²SCAN relaxation in a fixed cell for the elastic constants, 9 runs (28 atoms, 50 k-points): from 23 s (4 steps) to 45 s (5 steps) on 16 vCPUs (AMD EPYC), summing to 5.3 min."]}}